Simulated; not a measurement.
{"formula": "Y2Pd4InSi3", "space_group": "P-4m2", "property": "orbital make-up of the electronic states", "method": {"name": "r²SCAN, with Löwdin's projections of the states", "program": "our DFT code", "known_error": "In our tests on 61 crystals, our DFT code and VASP agreed within 0.05 eV on a centre and 1 point on a share nine times in ten, but another choice of orbitals often changes a share by 10 to 60% of itself, and typically moves a centre by 0.1 eV, or by 0.3 for an early metal's d and 0.7 for a metal's p."}, "notes": ["Our DFT code projects the states on free atoms' orbitals, made orthogonal by Löwdin's method, and our own script averages over energy, so counts and shares are approximate.", "A shell's centre is the mean energy of the middle 80% of its filled states, over all its element's atoms, and its marks are the means around their 10% and 90% points. Its count includes its share of the bonds, so a formally empty shell has one too.", "Energies are from the Fermi level, and states are counted down to −12 eV, or −17 for Y 4d, In 5s, In 5p and Si 3p. A shell may have gaps between its marks, so its centre is a mean and needn't be a level. Weight in a distant band can pull a mark far out, and the centre too.", "Densities of states are of both spins, and are converged to about 5%, except beside narrow peaks and in dips. Those at the Fermi level are averaged over about 0.1 eV, so beside a steep edge they take in its tail.", "The rest of the states lies in shells that aren't named, such as most elements' outer s, or in no orbital, as between the atoms. Most metals' empty p shells aren't projected on, so their neighbours' counts and shares take in part of that weight.", "The d shell of Y is wide enough to take in part of the neighbours' states, so its weight in the filled states and at the Fermi level can be too high.", "These states are calculated without spin–orbit coupling, which would split In 5p."], "values": {"filled_shells": {"Y 4d": {"electrons_per_atom": 2.0, "centre_eV": -2.48, "lower_mark_eV": -7.1, "upper_mark_eV": -0.3}, "Pd 4d": {"electrons_per_atom": 9.2, "centre_eV": -3.93, "lower_mark_eV": -5.5, "upper_mark_eV": -2.2}, "In 5s": {"electrons_per_atom": 1.1, "centre_eV": -6.38, "lower_mark_eV": -9.7, "upper_mark_eV": -1.7}, "In 5p": {"electrons_per_atom": 2.2, "centre_eV": -3.58, "lower_mark_eV": -8.7, "upper_mark_eV": -0.6}, "Si 3p": {"electrons_per_atom": 2.9, "centre_eV": -3.44, "lower_mark_eV": -6.0, "upper_mark_eV": -0.6}}, "states_at_the_fermi_level_per_eV_per_atom": 0.47, "mean_states_per_eV_per_atom_in_ranges_from_the_fermi_level": {"−1.5 to 0 eV": 0.51, "−0.3 to 0 eV": 0.45, "0 to 0.3 eV": 0.47, "0 to 1.5 eV": 0.37}, "shares_at_the_fermi_level_percent": {"Y 4d": 31, "Si 3p": 28, "Pd 4d": 23, "In 5p": 7, "In 5s": 1, "the rest": 10}, "states_at_the_fermi_level_per_eV_per_atom_of_its_element": {"Y 4d": 0.72, "Pd 4d": 0.27, "In 5s": 0.042, "In 5p": 0.31, "Si 3p": 0.44}}, "structure": {"cell": {"a": 4.147, "c": 10.528}, "sites": [["Y", "2g", 0, 0.5, 0.2393], ["Pd", "1a", 0, 0, 0], ["Pd", "1b", 0.5, 0.5, 0], ["Pd", "2g", 0, 0.5, 0.6519], ["In", "1c", 0.5, 0.5, 0.5], ["Si", "1d", 0, 0, 0.5], ["Si", "2g", 0, 0.5, 0.8746]], "relaxed_in": "r²SCAN", "starting_structure": "a guess, made by putting other elements into a known structure and scaling its cell"}, "ground_state": {"method": "r²SCAN", "program": "our DFT code", "energy_above_hull_meV_per_atom": 67, "magnetic_order": "none"}, "notes_on_the_results": {"notes": ["Within 1.5 eV of the Fermi level the density of states, per eV and atom and averaged over about 0.1 eV, is highest (0.64) at −0.55 eV. Within 1.5 eV of the Fermi level it is lowest (0.29) at +0.90 eV."]}, "run_times": {"this_property": ["Our DFT code, r²SCAN single point with density of states (10 atoms, 324 k-points, 1,792-point k-mesh for the density of states): 28 s on 16 vCPUs (AMD EPYC)."]}}